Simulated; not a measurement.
{"reaction": "Ru(PhEt) + Si2H6 → Ru(PhEt)(SiH3)2", "what": "Oxidative addition in the gas: the metal inserts into the Si–SiH3 bond of Si2H6.", "abbreviations": {"PhEt": "ethylbenzene, C8H10"}, "about": "One reaction of two uncharged molecules in the gas. The first is a precursor for atomic layer or chemical vapour deposition, a fragment of one or the product of its earlier exchanges, and the other a co-reactant, etchant, by-product or radical that it may meet. Such reactions run where doses overlap, and are only analogues of those on a surface. The reaction was listed by rule, so the same pair may react faster in another way, and its molecules may never have been made. Each is taken as a monomer, though some, such as BH3 and many of Al's, dimerise. Formulas show which atoms are joined, and no multiple bonds.", "method": {"program": "PySCF 2.15.1, in Gaussian basis sets with density fitting. Elements beyond Kr have scalar-relativistic core potentials, and lighter ones no relativity.", "search": "The learned potential OrbMol-v2 searched each molecule's shapes, conformers and spins. It sought the path from random guesses with the bonds half made, and by drawing the free molecules together, and followed each saddle down on both sides. Isomers of one complex are taken to interconvert freely.", "structures": "The lowest few forms of each molecule and the lowest path's saddles were relaxed in ωB97X-D3(BJ), in def2-TZVP with def2-SVP on C and H. So were that path's intermediates, and the reactants' complex and the deepest one where the potential binds them by over 34 kJ/mol, in one whole spin. That functional also gave the harmonic vibrations (by finite differences), the dipoles, the Mayer bond orders and the Hirshfeld charges, whose free atoms are spherical, spin-restricted Hartree–Fock ones. A structure that is marked as repeated is ωB97X-V's instead, as are its vibrations.", "energies": "Single points on those structures in def2-TZVPD, with no counterpoise correction. ωB97M-V is the main method, and each molecule has the spin that is lowest in it. Open shells are unrestricted, and so is a singlet saddle, pair's complex or molecule with a partly filled d shell, where ωB97X-D3(BJ) finds that lower. Those states were tested for stability only in that functional, from which the others start. The d⁰ molecules of Cr, Ru and Os were tested too, unless a doubt says otherwise, but are taken as open shells only where all four functionals prefer that by 8 kJ/mol or more, since exact exchange favours it. Other singlet molecules are restricted and untested. r²SCAN has no exact exchange, and usually puts barriers too low. Spin–orbit coupling is left out, but for the levels of free O, OH and halogen atoms, which are from separate first-order PBE0 runs in our DFT code.", "thermal_terms": "Ideal gases at 1 bar, of rigid rotors with unscaled harmonic vibrations, each in one conformer. The entropy of modes under about 100 cm⁻¹ is damped by Grimme's formula. All the methods share these terms.", "rates": "Transition-state theory from the free reactants over each saddle, with Eckart's tunnelling. That is in series with their meeting, as hard spheres 5 Å across, and with the products' parting, by detailed balance with such a meeting (or for a single product, with its falling apart at kT/h). They're forward rates, in the limit of high pressure, with any complex in a steady state. An error of 10 kJ/mol changes one eightfold at 300 °C. The shared entropies' error can be tenfold too, and isn't in the spread."}, "known_errors": ["Against measurements on small molecules, ωB97M-V missed three of our five marks. Its reaction enthalpies are off by 7 kJ/mol on average (8%) in 27 cases with no transition metal, which passed, and by 20 (24%) in 14 with one, which missed. Its 16 rates of abstraction are off threefold on average, which passed. Its 12 other rates are off twentyfold, and their changes between like cases by 106%, which missed. The worst are its only two of transition metals: Ti(NMe2)4 with NH3 is ten million times too slow, for no known reason, and Fe(CO)4 with H2, which changes spin, 20,000 times too fast. Its 20 activation energies are off by 7 kJ/mol (42%), which missed. In that order CCSD(T), which lacks that Ti case, is off by 6%, 16%, elevenfold, eightfold and 21%. Four more cases have no calculated rate. Nearly all the rates are of silanes and germanes, and none is of Mo, W, Ru, Rh or Ir, nor of an exchange between centres, a silylation, an addition to an oxo or a transfer of O.", "In 47 random cases with a rate, most of them small, a separate search from other random starts gave one over ten times higher in 1 (2%), by 300,000 times, and over ten times lower in 2.", "DFT refines only the potential's lowest saddle for a stage, unless that fails. "], "caution": "Some of these results are doubtful; see the notes after them.", "molecules": {"Ru(PhEt)": {"repeated": "So it was repeated in ωB97X-V, which gave any structure and vibrations here. ", "spin": "triplet", "other_spins_over_it_kJ_mol": {"singlet, as one determinant that mixes spins (⟨S²⟩ is 1.01 in ωB97M-V), so the pure spin's gap can be twice this": {"ωB97M-V": 33.5, "PW6B95-D3(BJ)": 30.1, "PBE0-D3(BJ)": 32.8, "r²SCAN-D4": 36.8}}, "charges_e": ["Ru +0.20"], "dipole_D": 0.59, "symmetry_number": 1}, "Si2H6": {"spin": "singlet", "reacting_bonds": ["Si–Si 2.33 Å, order 0.95"], "charges_e": ["Si +0.20"], "dipole_D": 0.0, "symmetry_number": 6}, "Ru(PhEt)(SiH3)2": {"spin": "triplet", "reacting_bonds": ["Ru–Si 2.38 Å, order 0.82", "Ru–Si 2.37 Å, order 0.84"], "charges_e": ["Ru +0.17"], "dipole_D": 6.27, "symmetry_number": 1}}, "the_parted_bond_in_the_product": "Si–Si 2.80 Å, order 0.32", "of_which_zero_point_kJ_mol": 9.0, "reaction_entropy_at_298_K_J_mol_K": -163.8, "paths": [{"whole_spin": "triplet", "tries": 88, "path": "The lowest found. A lower one may exist.", "stages": [{"no_barrier": "On the potential the free reactants can fall together into the product with no barrier. ωB97X-D3(BJ) single points at 25 places on that approach, from -20 to -178 kJ/mol over those molecules in their lowest spins, show none over 4 kJ/mol, though one between two of them wouldn't show, and that functional and basis tend to bind more than ωB97M-V does."}]}], "rates": {"no_saddle": "The methods enter only by the reaction's free energy, so their agreement says nothing of the rate's error.", "°C": [100, 200, 300, 400], "log10_rate_constant_cm3_per_molecule_and_s": {"hard spheres": [-9.5, -9.4, -9.4, -9.4]}, "ωB97M-V_log10_chance_per_collision": [0.0, 0.0, 0.0, 0.0], "ωB97M-V_limited_at_300_°C_by": "the reactants' meeting, so this is only a ceiling, and the need to line up can make the real rate far lower"}, "doubts": ["A single product has to lose its energy in collisions, so at a reactor's low pressure the rate can be far lower, or the product may fall apart in another way.", "Some of these results are doubtful; see the notes after them."], "notes_on_the_results": {"caution": ["No singlet minimum was found for Ru(PhEt)(SiH3)2. In ωB97X-D3(BJ) every such start rearranged, the best to a form at least 122 kJ/mol lower, in which one Si–H bond has parted. So the values below are for a high-lying triplet, and not for what the pair would really form."], "doubts": ["In ωB97X-D3(BJ) Ru(PhEt)(SiH3)2 has a singlet form at least 122 kJ/mol lower, in which one Si–H bond has parted, so it may not last.", "In the product the parted bond is only 0.47 Å longer than it was, so some of it remains, as a bridge or as in a σ complex."]}, "run_times": ["search over shapes, conformers and spins, with the learned potential OrbMol-v2, 2 runs (8 to 19 atoms): 16 to 181 s each on 4 vCPUs (AMD EPYC, Intel Xeon).", "ωB97X-D3(BJ) relaxations and vibrations, and single points in four functionals, in PySCF, 2 runs (19 to 27 atoms): 3,535 to 4,370 s each on 16 vCPUs (AMD EPYC, Intel Xeon).", "ωB97X-D3(BJ) relaxations and vibrations, and single points in four functionals, in PySCF (8 atoms): 60 s on 4 vCPUs (AMD EPYC).", "search over shapes, conformers and spins, with the learned potential OrbMol-v2 (27 atoms): 201 s on 16 vCPUs (AMD EPYC).", "search for a reaction's path, with the learned potential OrbMol-v2 (27 atoms): 908 s on 16 vCPUs (AMD EPYC).", "ωB97X-D3(BJ) single points along a path, in PySCF (27 atoms): 2,078 s on 16 vCPUs (Intel Xeon).", "ωB97X-V relaxations and vibrations, and single points in four functionals, in PySCF (19 atoms): 1,352 s on 32 vCPUs (AMD EPYC)."]}